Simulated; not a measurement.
{"formula": "Pd5Pt2Cu", "space_group": "Immm", "property": "orbital make-up of the electronic states", "method": {"name": "r²SCAN, with Löwdin's projections of the states", "program": "our DFT code", "known_error": "In our tests on 61 crystals, our DFT code and VASP agreed within 0.05 eV on a centre and 1 point on a share nine times in ten, but another choice of orbitals often changes a share by 10 to 60% of itself, and typically moves a centre by 0.1 eV, or by 0.3 for an early metal's d and 0.7 for a metal's p."}, "notes": ["Our DFT code projects the states on free atoms' orbitals, made orthogonal by Löwdin's method, and our own script averages over energy, so counts and shares are approximate.", "A shell's centre is the mean energy of the middle 80% of its filled states, over all its element's atoms, and its marks are the means around their 10% and 90% points. Its count includes its share of the bonds, so a formally empty shell has one too.", "Energies are from the Fermi level, and states are counted down to −12 eV. A shell may have gaps between its marks, so its centre is a mean and needn't be a level. Weight in a distant band can pull a mark far out, and the centre too.", "Densities of states are of both spins, and are converged to about 5%, except beside narrow peaks and in dips. Those at the Fermi level are averaged over about 0.1 eV, so beside a steep edge they take in its tail.", "The rest of the states lies in shells that aren't named, such as most elements' outer s, or in no orbital, as between the atoms. Most metals' empty p shells aren't projected on, so their neighbours' counts and shares take in part of that weight.", "These states are calculated without spin–orbit coupling, which would split Pt 5d."], "caution": "The crystal's structure or ground state is in some doubt; see the notes after the results.", "structure": {"cell": {"a": 5.493, "b": 5.502, "c": 7.74}, "sites": [["Pd", "2a", 0, 0, 0], ["Pd", "8k", 0.25, 0.25, 0.25], ["Pt", "2c", 0.5, 0.5, 0], ["Pt", "2d", 0.5, 0, 0.5], ["Cu", "2b", 0, 0.5, 0.5]], "relaxed_in": "r²SCAN", "starting_structure": "a guess, made by putting other elements into another crystal's structure, and relaxing or resizing it with learned potentials"}, "values": {"filled_shells": {"Pd 4d": {"electrons_per_atom": 9.3, "centre_eV": -2.68, "lower_mark_eV": -5.0, "upper_mark_eV": -0.5}, "Pt 5d": {"electrons_per_atom": 8.9, "centre_eV": -3.19, "lower_mark_eV": -5.4, "upper_mark_eV": -0.6}, "Cu 3d": {"electrons_per_atom": 9.8, "centre_eV": -1.74, "lower_mark_eV": -3.3, "upper_mark_eV": -0.6}}, "states_at_the_fermi_level_per_eV_per_atom": 1.54, "mean_states_per_eV_per_atom_in_ranges_from_the_fermi_level": {"−1.5 to 0 eV": 1.8, "−0.3 to 0 eV": 1.66, "0 to 0.3 eV": 1.09, "0 to 1.5 eV": 0.44}, "shares_at_the_fermi_level_percent": {"Pd 4d": 66, "Pt 5d": 27, "Cu 3d": 3, "the rest": 5}, "states_at_the_fermi_level_per_eV_per_atom_of_its_element": {"Pd 4d": 1.63, "Pt 5d": 1.64, "Cu 3d": 0.32}}, "ground_state": {"method": "r²SCAN", "program": "our DFT code", "energy_above_hull_meV_per_atom": 0, "magnetic_order": "none"}, "notes_on_the_results": {"notes": ["Within 1.5 eV of the Fermi level the density of states, per eV and atom and averaged over about 0.1 eV, is highest (2.16) at −0.55 eV. Within 1.5 eV of the Fermi level it is lowest (0.23) at +0.85 eV.", "The remaining notes are on the crystal's structure and ground state.", "Learned potentials relaxed some other structures of this formula and put them higher, and DFT didn't calculate them, so one may still be lower."]}, "run_times": {"this_property": ["Our DFT code, r²SCAN single point with density of states (8 atoms, 9×9×9 k-mesh, 17×17×17 k-mesh for the density of states): 24 s on 16 vCPUs (AMD EPYC)."]}}